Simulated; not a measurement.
{"material": "P2₁/c Bi₂O₃(010) on C2/c LuNbO₄(010)", "family": "junctions of semiconductors and insulators", "design": {"substrate": "LuNbO4", "film": "Bi2O3", "fit": 1}, "method": "One abrupt interface between two stoichiometric slabs in vacuum, at 0 K, with the film strained to the substrate. Indices are on the axes of each space group's standard setting. Each crystal was relaxed beforehand in r²SCAN+rVV10 in VASP. The learned potential PET-MAD ranked its faces and endings, and with D3 chose the arrangement, and but for magnetic metals and some other magnets set the film's thinning and inner displacements and each slab's far face, which DFT holds as they are. r²SCAN+rVV10 in our DFT code (PAW, 480 eV, dipole correction) relaxed up to 6 Å on each side of the interface, and the same atoms of each slab alone, for up to three pairs of endings. The values are those of the pair with the highest work of separation less the cost of its two cuts, which is the potential's. Band edges are those of the unstrained bulk crystals in HSE06, plus any spin–orbit shift, lined up by the atoms' potentials in each slab's middle, and followed to the interface along any field there. The spin–orbit shifts of Bi₂O₃ are HSE06's own, on that build. They're how far the whole zone's edges move, against the mean potential, when the coupling is turned on. The spin–orbit shifts of LuNbO₄ are from r²SCAN in VASP.", "check_against_measurements": {"summary": "The valence offsets were compared with published measurements on 103 pairs, whatever face was measured, and the conduction offsets on 40, many of them derived from measured gaps. They were 0.91 and 0.93 eV off (root mean square). Half of the valence offsets were within 0.38 eV, but 19 missed by over 1 eV, and the worst by 3.9 eV. Sorted afterwards, those with a face that is said to be made neutral by a partly filled plane, or with a warning of a field, did no better than predicting no change, and those with a gap of over 6 eV were about 1.2 eV off. The work and the dipole are unchecked. About a fifth of the library was added after this comparison: most of its magnets, ordered alloys and semimetals, every crystal of over 24 atoms, and those with Pr, Nd or a noble gas.", "properties": {"valence offset": {"bar": "missed, with a mean error in a change of 0.92 eV, against a bar of 0.35 and 1.76 for predicting no change", "least_change_taken_as_resolved": "0.95 eV"}, "conduction offset": {"bar": "missed, with a mean error in a change of 0.70 eV, against a bar of 0.35 and 1.42 for predicting no change", "least_change_taken_as_resolved": "0.95 eV"}}}, "known_limit": "Where our DFT code holds a lanthanide's 4f shell in the core, it uses pslibrary's PAW files with an added f projector. That projector was set by agreement with VASP, so a repeat in VASP isn't wholly independent. Our DFT code often warns that a k-mesh, which is shifted off Γ, lacks the crystal's symmetry. For 107 bulk crystals with that warning, the HSE06 gaps were within 0.1 eV of VASP's. Its effect on the slabs is untested.", "warnings": ["The 4f electrons of Lu are held in the core, as for a trivalent atom, by pslibrary's PAW files with an added f projector that was set by agreement with VASP.", "Nothing tests how far the two crystals would react in time, or whether this interface could be grown. Other faces, endings or oxygen contents can give very different values."], "caution": "Some of these results are doubtful; see the notes after them.", "substrate": {"formula": "LuNbO4", "space_group": "C2/c", "lattice_lengths_A": null, "face": "(010)", "cells_in_the_ending": 1, "outer_planes_before_relaxing": "O₂, LuNb at 1.0 Å, O₂ at 1.9 Å, O₂ at 2.6 Å", "on_the_relaxed_bare_face": "each element's outermost atom lies at a depth of 0.0 Å for O, 1.0 Å for Lu and 1.0 Å for Nb", "hse06_gap_eV": 5.19, "r2scan_rvv10_gap_without_spin_orbit_coupling_eV": 4.1, "spin_orbit_coupling_included": true, "bare_ionisation_energy_eV": 8.66, "bare_electron_affinity_eV": 3.47}, "film": {"formula": "Bi2O3", "space_group": "P2_1/c", "lattice_lengths_A": [5.869, 8.058, 7.445], "face": "(010)", "cells_in_the_ending": 1, "outer_planes_before_relaxing": "BiO, BiO₂ at 1.3 Å, BiO₂ at 2.0 Å", "on_the_relaxed_bare_face": "each element's outermost atom lies at a depth of 0.0 Å for O and 0.1 Å for Bi", "note": "The lattice lengths are the unstrained crystal's, and the bare levels the strained film's.", "hse06_gap_eV": 2.94, "r2scan_rvv10_gap_without_spin_orbit_coupling_eV": 2.6, "spin_orbit_coupling_included": true, "bare_ionisation_energy_eV": 5.7, "bare_electron_affinity_eV": 2.77}, "fit": null, "values": {"valence_offset_eV": 2.32, "conduction_offset_eV": 0.07, "work_of_separation_J_per_m2": 0.44, "shortest_distance_across_A": 2.2, "interface_dipole_eV": -0.64, "alignment": "between types I and II, as the two conduction edges are nearly level"}, "standard_errors": {}, "definitions": {"valence_offset_eV": "The film's valence edge less the substrate's.", "conduction_offset_eV": "The film's conduction edge less the substrate's.", "work_of_separation_J_per_m2": "The energy to part the interface into two relaxed slabs, with the film still strained.", "shortest_distance_across_A": "The shortest distance between an atom of the substrate and one of the film.", "interface_dipole_eV": "How far joining raises the film's levels against the substrate's, from where a common vacuum level puts them."}, "search": ["the learned potential PET-MAD, with D3's dispersion, relaxed 32 placings, and has a work of separation of 0.48 J/m² for this one", "LuNbO₄ ends, before relaxing and in one cell of its face, in O₂, LuNb at 1.0 Å, O₂ at 1.9 Å, O₂ at 2.6 Å", "Bi₂O₃ ends, before relaxing and in one cell of its face, in BiO, BiO₂ at 1.3 Å, BiO₂ at 2.0 Å"], "other_endings": [], "bonding": "shortest distance across 2.20 Å (O–Lu, the film's atom first); contacts within 1.17 times their covalent radii and 0.7 Å of both atoms' shortest: O–Lu 1.3 per nm² at 2.20 Å", "structure": {"cell_A": [[5.365, 5.151, 0.0], [-9.692, 5.151, 0.0], [0.0, 0.0, 56.0]], "symbols": "O O Lu Nb O O O O Nb Lu O O O O Lu Nb O O O O Nb Lu O O O O Lu Nb O O O O Nb Lu O O O O Lu Nb O O O O Nb Lu O O O O Lu Nb O O O O Nb Lu O O O O Lu Nb O O O O Nb Lu O O O O Lu Nb O O O O Nb Lu O O O O Lu Nb O O O O Nb Lu O O O O Lu Nb O O O O Nb Lu O O O O Lu Nb O O O O Nb Lu O O O O Lu Nb O O O O Nb Lu O O O O Lu Nb O O O O Nb Lu O O O Bi O Bi O O Bi O Bi O O Bi O Bi O O Bi O Bi O O Bi O Bi O O Bi O Bi O O Bi O Bi O O Bi O Bi O O Bi O Bi O O Bi O Bi O O Bi O Bi O O Bi O Bi O O Bi O Bi O O Bi O Bi O O Bi O Bi O O Bi O Bi O O Bi O Bi O O Bi O Bi O O Bi O Bi O O Bi O Bi O", "substrate_atoms": 144, "positions_from_the_learned_potential_A": [[-4.54, 9.21, 6.72], [-1.94, 6.26, 6.72], [-3.25, 7.73, 7.72], [-0.91, 5.16, 7.75], [-7.15, 3.91, 8.59], [0.31, 6.4, 8.59], [-2.25, 6.46, 9.39], [-4.24, 9.0, 9.39], [-3.42, 5.15, 10.17], [-0.73, 7.73, 10.4], [0.39, 6.01, 11.28], [-7.23, 4.29, 11.28], [-2.03, 6.86, 12.12], [-4.8, 3.44, 12.12], [-0.91, 5.15, 13.03], [-3.25, 7.73, 13.23], [-4.39, 6.43, 14.07], [-2.1, 9.02, 14.07], [-4.95, 3.87, 14.75], [-1.88, 6.43, 14.75], [-0.74, 7.73, 15.59], [-3.42, 5.15, 15.78], [-1.95, 8.59, 16.69], [-4.54, 6.86, 16.69], [-4.37, 9.43, 17.48], [-2.12, 6.02, 17.48], [-3.25, 7.73, 18.39], [-0.91, 5.15, 18.59], [-7.07, 3.86, 19.42], [0.24, 6.44, 19.42], [-2.27, 6.44, 20.1], [-4.22, 9.01, 20.1], [-3.42, 5.15, 20.94], [-0.74, 7.73, 21.14], [0.39, 6.02, 22.05], [-7.23, 4.28, 22.05], [-2.04, 6.84, 22.85], [-4.77, 3.44, 22.87], [-5.92, 5.15, 23.73], [-3.26, 7.72, 23.93], [-4.44, 6.45, 24.75], [-2.05, 8.99, 24.72], [-4.88, 3.9, 25.5], [-1.99, 6.43, 25.51], [-0.78, 7.76, 26.21], [-3.41, 5.12, 26.47], [-1.88, 8.75, 27.33], [-4.55, 6.71, 27.41], [0.13, 4.06, 6.72], [-6.96, 6.26, 6.72], [1.42, 2.58, 7.72], [-5.93, 5.16, 7.75], [2.89, 3.91, 8.59], [-4.7, 6.4, 8.59], [-7.27, 6.46, 9.39], [0.43, 3.85, 9.39], [-8.44, 5.15, 10.17], [-5.75, 7.73, 10.4], [-4.63, 6.01, 11.28], [2.81, 4.29, 11.28], [-7.05, 6.86, 12.12], [-4.46, 8.59, 12.12], [-5.93, 5.15, 13.03], [1.43, 2.58, 13.23], [0.28, 1.28, 14.07], [2.57, 3.87, 14.07], [-4.61, 9.02, 14.75], [-6.9, 6.43, 14.75], [-5.75, 7.73, 15.59], [-8.44, 5.15, 15.78], [2.73, 3.44, 16.69], [0.13, 1.71, 16.69], [0.3, 4.28, 17.48], [-7.14, 6.02, 17.48], [1.43, 2.58, 18.39], [-5.93, 5.15, 18.59], [2.96, 3.86, 19.42], [-4.78, 6.44, 19.42], [-7.29, 6.44, 20.1], [0.45, 3.86, 20.1], [-8.44, 5.15, 20.94], [-5.75, 7.73, 21.14], [-4.63, 6.02, 22.05], [2.81, 4.28, 22.05], [-7.07, 6.87, 22.91], [-4.46, 8.61, 22.84], [4.09, 5.14, 23.78], [1.44, 2.6, 24.05], [0.21, 1.32, 24.83], [2.63, 3.84, 24.83], [-4.5, 8.98, 25.48], [-6.97, 6.43, 25.6], [-5.65, 7.67, 26.32], [-8.48, 5.16, 26.42], [3.08, 3.58, 27.45], [-0.09, 1.45, 27.5], [-4.89, 4.06, 6.72], [3.07, 6.26, 6.72], [-3.59, 2.58, 7.72], [4.11, 5.16, 7.75], [-2.13, 3.91, 8.59], [-0.03, 1.25, 8.59], [2.77, 6.46, 9.39], [-4.59, 3.85, 9.39], [1.6, 5.15, 10.17], [-1.08, 2.58, 10.4], [0.05, 0.86, 11.28], [-2.21, 4.29, 11.28], [-2.38, 1.71, 12.12], [0.22, 3.44, 12.12], [4.11, 5.15, 13.03], [-3.59, 2.58, 13.23], [0.63, 6.43, 14.07], [-2.44, 3.87, 14.07], [0.07, 3.87, 14.75], [-2.23, 1.28, 14.75], [-1.08, 2.58, 15.59], [1.6, 5.15, 15.78], [-2.29, 3.44, 16.69], [0.48, 6.86, 16.69], [-4.72, 4.28, 17.48], [2.9, 6.02, 17.48], [-3.59, 2.58, 18.39], [4.11, 5.15, 18.59], [-2.06, 3.86, 19.42], [-0.11, 1.29, 19.42], [2.75, 6.44, 20.1], [-4.57, 3.86, 20.1], [1.6, 5.15, 20.94], [-1.08, 2.58, 21.14], [0.04, 0.87, 22.05], [-2.21, 4.28, 22.05], [-2.38, 1.7, 22.93], [0.22, 3.45, 22.94], [-0.9, 5.15, 23.77], [-3.6, 2.57, 24.02], [0.53, 6.49, 24.79], [-2.36, 3.81, 24.84], [0.19, 3.85, 25.74], [-2.37, 1.3, 25.7], [-1.11, 2.58, 26.42], [1.59, 5.15, 26.85], [-2.13, 3.66, 27.51], [0.25, 6.86, 27.42], [-2.37, 4.21, 49.28], [-2.2, 6.29, 49.18], [-1.83, 1.34, 48.1], [1.22, 5.61, 48.0], [0.22, 3.29, 47.8], [-0.99, 5.89, 47.46], [-2.05, 3.37, 47.37], [-4.25, 2.47, 47.25], [1.36, 2.68, 46.14], [1.7, 4.93, 46.06], [-0.97, 2.31, 45.13], [4.12, 5.31, 45.0], [-1.54, 5.12, 43.87], [0.78, 5.89, 43.83], [-3.63, 3.23, 43.69], [2.98, 5.79, 43.25], [-1.42, 3.12, 43.11], [0.9, 3.89, 43.07], [-4.74, 3.72, 41.93], [0.34, 6.69, 41.78], [-2.35, 4.11, 41.02], [-2.05, 6.3, 40.87], [-1.78, 1.31, 39.73], [1.26, 5.7, 39.68], [0.3, 3.21, 39.54], [-0.94, 5.81, 39.11], [-1.9, 3.32, 38.97], [-4.23, 2.55, 38.93], [1.41, 2.71, 37.78], [1.7, 4.9, 37.63], [-0.98, 2.33, 36.88], [4.1, 5.29, 36.73], [-1.54, 5.12, 35.58], [0.78, 5.89, 35.54], [-3.63, 3.23, 35.4], [2.98, 5.79, 34.97], [-1.42, 3.1, 34.84], [0.9, 3.87, 34.83], [-4.75, 3.66, 33.64], [0.4, 6.63, 33.49], [-2.39, 4.01, 32.64], [-1.99, 6.29, 32.65], [-1.75, 1.34, 31.3], [1.3, 5.56, 31.12], [0.34, 3.14, 31.12], [-0.92, 5.71, 30.94], [-1.97, 3.38, 30.64], [-4.21, 2.49, 30.56], [1.62, 2.57, 29.48], [1.37, 4.78, 29.05], [-4.53, 9.36, 49.28], [-0.04, 1.14, 49.18], [-3.99, 6.49, 48.1], [-6.31, 5.61, 48.0], [-1.94, 8.44, 47.8], [-8.52, 5.89, 47.46], [-4.21, 8.52, 47.37], [-6.42, 7.62, 47.25], [-0.8, 7.83, 46.14], [-5.83, 4.93, 46.06], [-3.13, 7.46, 45.13], [-3.41, 5.31, 45.0], [-9.07, 5.12, 43.87], [-6.75, 5.89, 43.83], [-5.79, 8.38, 43.69], [-4.55, 5.79, 43.25], [-3.58, 8.27, 43.11], [-6.63, 3.89, 43.07], [2.79, 3.72, 41.93], [-7.19, 6.69, 41.78], [-4.52, 9.26, 41.02], [0.11, 1.15, 40.87], [-3.95, 6.46, 39.73], [-6.27, 5.7, 39.68], [-1.86, 8.36, 39.54], [-8.47, 5.81, 39.11], [-4.06, 8.47, 38.97], [-6.39, 7.7, 38.93], [-0.75, 7.86, 37.78], [-5.82, 4.9, 37.63], [-3.14, 7.48, 36.88], [-3.43, 5.29, 36.73], [-9.07, 5.12, 35.58], [-6.75, 5.89, 35.54], [-5.79, 8.38, 35.4], [-4.55, 5.79, 34.97], [-3.58, 8.27, 34.83], [-6.62, 3.85, 34.84], [2.76, 3.72, 33.65], [-7.22, 6.72, 33.56], [-4.56, 9.29, 32.64], [0.1, 1.22, 32.47], [-3.91, 6.54, 31.55], [-6.09, 5.7, 31.44], [-1.83, 8.33, 31.53], [-8.37, 5.74, 30.86], [-4.02, 8.52, 30.76], [-6.33, 7.77, 30.72], [-0.75, 7.94, 29.65], [-5.72, 4.85, 29.54]], "relaxed_positions_A": [[-4.54, 9.21, 6.72], [-1.94, 6.26, 6.72], [-3.25, 7.73, 7.72], [-0.91, 5.16, 7.75], [-7.15, 3.91, 8.59], [0.31, 6.4, 8.59], [-2.25, 6.46, 9.39], [-4.24, 9.0, 9.39], [-3.42, 5.15, 10.17], [-0.73, 7.73, 10.4], [0.39, 6.01, 11.28], [-7.23, 4.29, 11.28], [-2.03, 6.86, 12.12], [-4.8, 3.44, 12.12], [-0.91, 5.15, 13.03], [-3.25, 7.73, 13.23], [-4.39, 6.43, 14.07], [-2.1, 9.02, 14.07], [-4.95, 3.87, 14.75], [-1.88, 6.43, 14.75], [-0.74, 7.73, 15.59], [-3.42, 5.15, 15.78], [-1.95, 8.59, 16.69], [-4.54, 6.86, 16.69], [-4.37, 9.43, 17.48], [-2.12, 6.02, 17.48], [-3.25, 7.73, 18.39], [-0.91, 5.15, 18.59], [-7.07, 3.86, 19.42], [0.24, 6.44, 19.42], [-2.27, 6.44, 20.1], [-4.22, 9.01, 20.1], [-3.42, 5.15, 20.94], [-0.74, 7.73, 21.14], [0.39, 6.02, 22.05], [-7.23, 4.28, 22.05], [-2.02, 6.84, 22.82], [-4.78, 3.45, 22.83], [-5.92, 5.15, 23.72], [-3.26, 7.72, 23.88], [-4.42, 6.44, 24.71], [-2.06, 9.0, 24.68], [-4.89, 3.91, 25.46], [-1.96, 6.41, 25.46], [-0.77, 7.76, 26.19], [-3.39, 5.12, 26.38], [-1.88, 8.76, 27.27], [-4.52, 6.68, 27.35], [0.13, 4.06, 6.72], [-6.96, 6.26, 6.72], [1.42, 2.58, 7.72], [-5.93, 5.16, 7.75], [2.89, 3.91, 8.59], [-4.7, 6.4, 8.59], [-7.27, 6.46, 9.39], [0.43, 3.85, 9.39], [-8.44, 5.15, 10.17], [-5.75, 7.73, 10.4], [-4.63, 6.01, 11.28], [2.81, 4.29, 11.28], [-7.05, 6.86, 12.12], [-4.46, 8.59, 12.12], [-5.93, 5.15, 13.03], [1.43, 2.58, 13.23], [0.28, 1.28, 14.07], [2.57, 3.87, 14.07], [-4.61, 9.02, 14.75], [-6.9, 6.43, 14.75], [-5.75, 7.73, 15.59], [-8.44, 5.15, 15.78], [2.73, 3.44, 16.69], [0.13, 1.71, 16.69], [0.3, 4.28, 17.48], [-7.14, 6.02, 17.48], [1.43, 2.58, 18.39], [-5.93, 5.15, 18.59], [2.96, 3.86, 19.42], [-4.78, 6.44, 19.42], [-7.29, 6.44, 20.1], [0.45, 3.86, 20.1], [-8.44, 5.15, 20.94], [-5.75, 7.73, 21.14], [-4.63, 6.02, 22.05], [2.81, 4.28, 22.05], [-7.05, 6.86, 22.87], [-4.47, 8.61, 22.81], [4.09, 5.14, 23.77], [1.45, 2.59, 23.99], [0.23, 1.3, 24.78], [2.61, 3.85, 24.78], [-4.5, 8.99, 25.44], [-6.94, 6.41, 25.54], [-5.64, 7.66, 26.29], [-8.47, 5.16, 26.35], [3.09, 3.58, 27.39], [-0.07, 1.43, 27.43], [-4.89, 4.06, 6.72], [3.07, 6.26, 6.72], [-3.59, 2.58, 7.72], [4.11, 5.16, 7.75], [-2.13, 3.91, 8.59], [-0.03, 1.25, 8.59], [2.77, 6.46, 9.39], [-4.59, 3.85, 9.39], [1.6, 5.15, 10.17], [-1.08, 2.58, 10.4], [0.05, 0.86, 11.28], [-2.21, 4.29, 11.28], [-2.38, 1.71, 12.12], [0.22, 3.44, 12.12], [4.11, 5.15, 13.03], [-3.59, 2.58, 13.23], [0.63, 6.43, 14.07], [-2.44, 3.87, 14.07], [0.07, 3.87, 14.75], [-2.23, 1.28, 14.75], [-1.08, 2.58, 15.59], [1.6, 5.15, 15.78], [-2.29, 3.44, 16.69], [0.48, 6.86, 16.69], [-4.72, 4.28, 17.48], [2.9, 6.02, 17.48], [-3.59, 2.58, 18.39], [4.11, 5.15, 18.59], [-2.06, 3.86, 19.42], [-0.11, 1.29, 19.42], [2.75, 6.44, 20.1], [-4.57, 3.86, 20.1], [1.6, 5.15, 20.94], [-1.08, 2.58, 21.14], [0.04, 0.87, 22.05], [-2.21, 4.28, 22.05], [-2.37, 1.69, 22.88], [0.21, 3.45, 22.9], [-0.9, 5.15, 23.76], [-3.6, 2.56, 23.96], [0.55, 6.48, 24.74], [-2.37, 3.82, 24.78], [0.17, 3.86, 25.68], [-2.35, 1.28, 25.63], [-1.11, 2.56, 26.38], [1.59, 5.12, 26.8], [-2.15, 3.65, 27.44], [0.28, 6.85, 27.36], [-2.4, 4.21, 49.26], [-2.24, 6.29, 49.16], [-1.86, 1.34, 48.08], [1.19, 5.61, 47.98], [0.18, 3.29, 47.78], [-1.03, 5.89, 47.44], [-2.08, 3.37, 47.35], [-4.29, 2.47, 47.23], [1.33, 2.68, 46.12], [1.66, 4.93, 46.04], [-1.0, 2.32, 45.11], [4.08, 5.31, 44.98], [-1.58, 5.12, 43.85], [0.74, 5.89, 43.81], [-3.66, 3.23, 43.67], [2.95, 5.79, 43.23], [-1.46, 3.12, 43.09], [0.86, 3.89, 43.05], [-4.77, 3.73, 41.9], [0.3, 6.69, 41.76], [-2.39, 4.12, 41.0], [-2.09, 6.3, 40.85], [-1.82, 1.32, 39.7], [1.22, 5.7, 39.66], [0.26, 3.21, 39.52], [-0.98, 5.81, 39.09], [-1.94, 3.32, 38.95], [-4.26, 2.55, 38.91], [1.38, 2.72, 37.76], [1.67, 4.9, 37.61], [-1.01, 2.33, 36.85], [4.06, 5.29, 36.71], [-1.58, 5.12, 35.56], [0.74, 5.89, 35.52], [-3.66, 3.23, 35.38], [2.95, 5.79, 34.95], [-1.45, 3.1, 34.84], [0.87, 3.87, 34.82], [-4.78, 3.66, 33.62], [0.38, 6.63, 33.45], [-2.38, 4.04, 32.58], [-2.01, 6.28, 32.63], [-1.75, 1.37, 31.22], [1.29, 5.59, 31.04], [0.32, 3.18, 31.07], [-0.92, 5.76, 30.9], [-1.97, 3.41, 30.59], [-4.23, 2.53, 30.52], [1.6, 2.55, 29.48], [1.35, 4.78, 28.95], [-4.57, 9.36, 49.26], [-0.08, 1.14, 49.16], [-4.03, 6.49, 48.08], [-6.34, 5.61, 47.98], [-1.98, 8.44, 47.78], [-8.56, 5.89, 47.44], [-4.25, 8.52, 47.35], [-6.45, 7.63, 47.23], [-0.83, 7.83, 46.12], [-5.86, 4.93, 46.04], [-3.17, 7.47, 45.11], [-3.45, 5.31, 44.98], [-9.1, 5.12, 43.85], [-6.79, 5.89, 43.81], [-5.83, 8.38, 43.67], [-4.58, 5.79, 43.23], [-3.62, 8.27, 43.09], [-6.67, 3.89, 43.05], [2.76, 3.73, 41.9], [-7.23, 6.69, 41.76], [-4.55, 9.27, 41.0], [0.07, 1.15, 40.85], [-3.98, 6.47, 39.7], [-6.3, 5.7, 39.66], [-1.9, 8.36, 39.52], [-8.51, 5.81, 39.09], [-4.1, 8.47, 38.95], [-6.42, 7.7, 38.91], [-0.79, 7.87, 37.76], [-5.86, 4.9, 37.61], [-3.18, 7.48, 36.85], [-3.47, 5.29, 36.71], [-9.1, 5.12, 35.56], [-6.79, 5.89, 35.52], [-5.83, 8.38, 35.38], [-4.58, 5.79, 34.95], [-3.62, 8.27, 34.83], [-6.64, 3.86, 34.8], [2.71, 3.74, 33.64], [-7.27, 6.74, 33.54], [-4.57, 9.33, 32.61], [0.05, 1.24, 32.46], [-3.92, 6.56, 31.5], [-6.12, 5.73, 31.45], [-1.86, 8.36, 31.51], [-8.39, 5.79, 30.86], [-4.04, 8.55, 30.74], [-6.36, 7.79, 30.72], [-0.78, 7.98, 29.65], [-5.82, 4.91, 29.53]], "largest_force_eV_per_A": 0.025}, "notes_on_the_results": {"warnings": ["The comparison with measurements had no search of the whole zone, and took every spin–orbit shift from r²SCAN, so it doesn't test how the edges of Bi₂O₃ are found here."], "why_null": "Values of lattice_lengths_A and fit that aren't known to be sound are left out."}, "run_times": ["structure search with the learned potential PET-MAD and D3 (244 atoms): 695 s on 16 vCPUs (AMD EPYC).", "r²SCAN+rVV10 potentials and edges of a bulk crystal in our DFT code (12 atoms): 8 s on 16 vCPUs (AMD EPYC).", "HSE06 band edges of a bulk crystal in our DFT code (12 atoms): 42 s on 16 vCPUs (AMD EPYC).", "r²SCAN+rVV10 potentials and edges of a bulk crystal in our DFT code (20 atoms): 8 s on 16 vCPUs (AMD EPYC).", "HSE06 band edges of a bulk crystal in our DFT code (20 atoms): 19 s on 60 vCPUs (Intel Xeon).", "r²SCAN+rVV10 relaxation of a slab in our DFT code, 3 runs (144 to 244 atoms): 298 to 5,120 s each on 16 vCPUs (AMD EPYC).", "r²SCAN+rVV10 single point of a slab in our DFT code, 2 runs (144 to 244 atoms): 204 to 2,474 s each on 16 vCPUs (AMD EPYC).", "r²SCAN+rVV10 relaxation of a slab in our DFT code (100 atoms): 55 s on 16 vCPUs (AMD EPYC).", "r²SCAN+rVV10 single point of a slab in our DFT code (100 atoms): 55 s on 16 vCPUs (AMD EPYC).", "HSE06 band edges of LuNbO₄, at listed points and over the zone, in our DFT code (12 atoms): 13 s on 16 vCPUs (Intel Xeon).", "HSE06 band edges of Bi₂O₃, at listed points and over the zone, in our DFT code (20 atoms): 18 s on 16 vCPUs (AMD EPYC).", "HSE06 band edges of Bi₂O₃ over the zone, without and with spin–orbit coupling, each started from r²SCAN, in our DFT code (20 atoms): 169 s on 16 vCPUs (Intel Xeon)."]}